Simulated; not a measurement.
{"series": "Ordered monolayers: R = undecyl; bare monoclinic WO₃(001); 1.84 molecules per nm²", "what_changes": "the head", "about": "These values are gathered from the members' own records, and the series may have further members that aren't given here. A pair of members is compared in the methods that have both. The methods disagree on it if two put it in opposite orders, each by more than any stated margin, and it's otherwise too close to tell if one is within that margin. Signs are counted likewise. A percentage is null where the mean size is within the margin. Agreement between methods doesn't show that they're right.", "quantities": [{"quantity": "the energy of the equation, per molecule, in eV", "methods_and_checks": ["Plane-wave PAW DFT in VASP 6.6.1, at 0 K with no vibrations. rev-vdW-DF2 relaxed the structures, and r²SCAN+rVV10, optB88-vdW and BEEF-vdW are single points on those. These calculations missed our marks against measured monolayers, as their changes of work function are off by 69 to 87%, mostly too negative, and their energies are unchecked. A second, harder search of 55 random layers found a packing over 0.1 eV lower for 3 of them, by up to 0.3 eV (16%). It moved their changes of work function, which depend strongly on the packing, by about 0.14 eV (12%) on average, and by up to 1.6 eV."], "members": [{"member": "R–COOH → RCOO* + H*", "note": "Protons moved as it relaxed. In each cell the molecules have given none to the face, where by the equation they give 1. The values are of the relaxed structure.", "rev-vdW-DF2": -2.01, "r²SCAN+rVV10": -2.12, "optB88-vdW": -2.45, "BEEF-vdW": -1.54}, {"member": "R–PO(OH)₂ → RPO₃H* + H*", "note": "Protons moved as it relaxed. In each cell the molecules have given none to the face, where by the equation they give 1. The values are of the relaxed structure.", "rev-vdW-DF2": -2.74, "r²SCAN+rVV10": -2.86, "optB88-vdW": -3.2, "BEEF-vdW": -2.21}, {"member": "R–SH → RS* + H*", "note": "Protons moved as it relaxed. In each cell the molecules have given none to the face, where by the equation they give 1. The values are of the relaxed structure.", "rev-vdW-DF2": -1.67, "r²SCAN+rVV10": -1.75, "optB88-vdW": -2.09, "BEEF-vdW": -1.21}], "agreement": {"margin": 0.1, "all methods": {"on_each_member's_sign": {"agree": 3, "disagree": 0}, "on_each_pair's_order": {"agree": 3, "disagree": 0}}, "r²SCAN+rVV10 against rev-vdW-DF2": {"on_each_member's_sign": {"agree": 3, "disagree": 0}, "on_each_pair's_order": {"agree": 3, "disagree": 0}, "mean_difference": -0.103, "mean_absolute_difference_as_percent_of_the_mean_size": 4.8, "mean_absolute_difference_in_changes_between_members_as_percent_of_their_mean_size": 3.7}, "optB88-vdW against rev-vdW-DF2": {"on_each_member's_sign": {"agree": 3, "disagree": 0}, "on_each_pair's_order": {"agree": 3, "disagree": 0}, "mean_difference": -0.44, "mean_absolute_difference_as_percent_of_the_mean_size": 20.6, "mean_absolute_difference_in_changes_between_members_as_percent_of_their_mean_size": 3.7}, "BEEF-vdW against rev-vdW-DF2": {"on_each_member's_sign": {"agree": 3, "disagree": 0}, "on_each_pair's_order": {"agree": 3, "disagree": 0}, "mean_difference": 0.487, "mean_absolute_difference_as_percent_of_the_mean_size": 22.7, "mean_absolute_difference_in_changes_between_members_as_percent_of_their_mean_size": 6.5}}}, {"quantity": "the change of work function, in eV", "methods_and_checks": ["Plane-wave PAW DFT in VASP 6.6.1, at 0 K with no vibrations. rev-vdW-DF2 relaxed the structures, and r²SCAN+rVV10, optB88-vdW and BEEF-vdW are single points on those. These calculations missed our marks against measured monolayers, as their changes of work function are off by 69 to 87%, mostly too negative, and their energies are unchecked. A second, harder search of 55 random layers found a packing over 0.1 eV lower for 3 of them, by up to 0.3 eV (16%). It moved their changes of work function, which depend strongly on the packing, by about 0.14 eV (12%) on average, and by up to 1.6 eV."], "members": [{"member": "R–COOH → RCOO* + H*", "note": "Protons moved as it relaxed. In each cell the molecules have given none to the face, where by the equation they give 1. The values are of the relaxed structure.", "rev-vdW-DF2": -1.28, "r²SCAN+rVV10": -1.31, "optB88-vdW": -1.29, "BEEF-vdW": -1.28}, {"member": "R–PO(OH)₂ → RPO₃H* + H*", "note": "Protons moved as it relaxed. In each cell the molecules have given none to the face, where by the equation they give 1. The values are of the relaxed structure.", "rev-vdW-DF2": -1.24, "r²SCAN+rVV10": -1.25, "optB88-vdW": -1.24, "BEEF-vdW": -1.24}, {"member": "R–SH → RS* + H*", "note": "Protons moved as it relaxed. In each cell the molecules have given none to the face, where by the equation they give 1. The values are of the relaxed structure.", "rev-vdW-DF2": -1.16, "r²SCAN+rVV10": -1.17, "optB88-vdW": -1.16, "BEEF-vdW": -1.15}], "agreement": {"margin": 0.3, "all methods": {"on_each_member's_sign": {"agree": 3, "disagree": 0}, "on_each_pair's_order": {"agree": 0, "disagree": 0, "too_close_to_tell": 3}}, "r²SCAN+rVV10 against rev-vdW-DF2": {"on_each_member's_sign": {"agree": 3, "disagree": 0}, "on_each_pair's_order": {"agree": 0, "disagree": 0, "too_close_to_tell": 3}, "mean_difference": -0.0167, "mean_absolute_difference_as_percent_of_the_mean_size": 1.4, "mean_absolute_difference_in_changes_between_members_as_percent_of_their_mean_size": null}, "optB88-vdW against rev-vdW-DF2": {"on_each_member's_sign": {"agree": 3, "disagree": 0}, "on_each_pair's_order": {"agree": 0, "disagree": 0, "too_close_to_tell": 3}, "mean_difference": -0.00333, "mean_absolute_difference_as_percent_of_the_mean_size": 0.3, "mean_absolute_difference_in_changes_between_members_as_percent_of_their_mean_size": null}, "BEEF-vdW against rev-vdW-DF2": {"on_each_member's_sign": {"agree": 3, "disagree": 0}, "on_each_pair's_order": {"agree": 0, "disagree": 0, "too_close_to_tell": 3}, "mean_difference": 0.00333, "mean_absolute_difference_as_percent_of_the_mean_size": 0.3, "mean_absolute_difference_in_changes_between_members_as_percent_of_their_mean_size": null}}}]}